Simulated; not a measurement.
{"series": "Local modes of P_Si–v_O in α-quartz SiO₂, by charge", "what_changes": "the charge", "about": "These values are gathered from the members' own records, and the series may have further members that aren't given here. A pair of members is compared in the methods that have both. The methods disagree on it if two put it in opposite orders, each by more than any stated margin, and it's otherwise too close to tell if one is within that margin. Signs are counted likewise. A percentage is null where the mean size is within the margin. Agreement between methods doesn't show that they're right.", "quantities": [{"quantity": "the harmonic wavenumber of the highest local vibrational mode of the defect's light atoms and their neighbours, in cm⁻¹", "methods_and_checks": ["Plane-wave PAW DFT in VASP, by finite displacements, in cells of 64 to 224 sites. Each method relaxes the defect itself, on one fixed lattice. A mode counts as local only outside the host's phonon bands, so a defect with none may still vibrate faster than one whose mode lies in a gap between them. Another method's value is for the mode that is highest in r²SCAN, though it may not be that method's own highest. It's r²SCAN's value times their ratio, which may be from a smaller cell or fewer k-points. A small v is a vacancy. For modes of heavier atoms, r²SCAN passed a check against 45 measured lines in semiconductors, with none in an oxide. It found no mode for one. Its harmonic values of the rest were 2.0% off on average and 9% at worst, and its changes between defects in one host were 8% off, with the right sign in 269 of the 270 that were over 3%. HSE06 was about 2% off, and PBEsol and RPBE 3 to 4% too low."], "members": [{"member": "-1", "note": "In r²SCAN it lies in the gap between the host's phonon bands, from 861 to 1062 cm⁻¹. It's mostly a motion of the atoms about the light ones.", "r²SCAN": 963.0, "HSE06": 977.0, "PBEsol": 943.0, "RPBE": 926.0}, {"member": "+1", "note": "In r²SCAN it lies in the gap between the host's phonon bands, from 861 to 1062 cm⁻¹. The light atom with the largest share is P (20%), which is nearest to O at 1.55 Å and O at 1.56 Å.", "r²SCAN": 1015.0, "HSE06": 1035.0, "PBEsol": 992.0, "RPBE": 961.0}], "agreement": {"margin": 10.0, "all methods": {"on_each_member's_sign": {"agree": 2, "disagree": 0}, "on_each_pair's_order": {"agree": 1, "disagree": 0}}, "HSE06 against r²SCAN": {"on_each_member's_sign": {"agree": 2, "disagree": 0}, "on_each_pair's_order": {"agree": 1, "disagree": 0}, "mean_difference": 17.0, "mean_absolute_difference_as_percent_of_the_mean_size": 1.7, "mean_absolute_difference_in_changes_between_members_as_percent_of_their_mean_size": 11.5}, "PBEsol against r²SCAN": {"on_each_member's_sign": {"agree": 2, "disagree": 0}, "on_each_pair's_order": {"agree": 1, "disagree": 0}, "mean_difference": -21.5, "mean_absolute_difference_as_percent_of_the_mean_size": 2.2, "mean_absolute_difference_in_changes_between_members_as_percent_of_their_mean_size": 5.8}, "RPBE against r²SCAN": {"on_each_member's_sign": {"agree": 2, "disagree": 0}, "on_each_pair's_order": {"agree": 1, "disagree": 0}, "mean_difference": -45.5, "mean_absolute_difference_as_percent_of_the_mean_size": 4.6, "mean_absolute_difference_in_changes_between_members_as_percent_of_their_mean_size": 32.7}}}]}